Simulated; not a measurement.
{"series": "Pairs of Sn on a site of Si with a defect between the sites in silicon, at the charge 0", "what_changes": "the partner", "about": "These values are gathered from the members' own records, and the series may have further members that aren't given here. A pair of members is compared in the methods that have both. The methods disagree on it if two put it in opposite orders, each by more than any stated margin, and it's otherwise too close to tell if one is within that margin. Signs are counted likewise. A percentage is null where the mean size is within the margin. Agreement between methods doesn't show that they're right.", "quantities": [{"quantity": "the relaxation volume, in Å³", "methods_and_checks": ["Plane-wave PAW DFT, from supercells' stresses, with each method on its own lattice. Against measurements, and as a share of their mean size, HSE06 missed the volumes of 12 dopants in Si, Ge, GaAs and diamond by 20% on average, the pressure shifts of 16 levels in Si, Ge, GaAs and InP by 19%, and the traceless dipoles of 6 defects in Si and diamond by 26%, with every clear sign right. Most of those levels' shifts are largely the band's own. No other host was checked, and so no oxide or nitride."], "members": [{"member": "an interstitial C", "HSE06": 19.2, "DD-r²SCAN": 19.3, "r²SCAN": 19.4}, {"member": "an interstitial N", "HSE06": 16.2, "DD-r²SCAN": 16.4, "r²SCAN": 16.4}], "agreement": {"margin": 0.7, "all methods": {"on_each_member's_sign": {"agree": 2, "disagree": 0}, "on_each_pair's_order": {"agree": 1, "disagree": 0}}, "DD-r²SCAN against HSE06": {"on_each_member's_sign": {"agree": 2, "disagree": 0}, "on_each_pair's_order": {"agree": 1, "disagree": 0}, "mean_difference": 0.15, "mean_absolute_difference_as_percent_of_the_mean_size": 0.8, "mean_absolute_difference_in_changes_between_members_as_percent_of_their_mean_size": 3.3}, "r²SCAN against HSE06": {"on_each_member's_sign": {"agree": 2, "disagree": 0}, "on_each_pair's_order": {"agree": 1, "disagree": 0}, "mean_difference": 0.2, "mean_absolute_difference_as_percent_of_the_mean_size": 1.1, "mean_absolute_difference_in_changes_between_members_as_percent_of_their_mean_size": 0.0}}}]}